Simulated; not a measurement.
{"series": "A film of polar (Pca2₁) Hf₀.₅Zr₀.₅O₂ (111), 6 cation planes thick, at the polar bulk's lattice, between two like electrodes, polarised upwards, with one O vacancy in the outermost layer at the bottom face", "what_changes": "both electrodes", "about": "These values are gathered from the members' own records, and the series may have further members that aren't given here. A pair of members is compared in the methods that have both. The methods disagree on it if two put it in opposite orders, each by more than any stated margin, and it's otherwise too close to tell if one is within that margin. Signs are counted likewise. A percentage is null where the mean size is within the margin. Agreement between methods doesn't show that they're right.", "quantities": [{"quantity": "the energy to make the defect, in eV, against half of O₂", "methods_and_checks": ["Each is a shorted, periodic stack at 0 K, relaxed in r²SCAN+rVV10 in VASP from one domain, with interfaces that the learned potential PET-MAD proposed. The other methods are single points on that structure. The electrodes are strained onto the film, by amounts and in cells that can differ between members. An alloy is one ordered arrangement. A stack with an electrode of pure Fe, Co or Ni has collinear spin, and any other has no spin, even if it's magnetic. A defect can trade electrons with the electrodes, and a charged one is then a sheet of charge, which can cost more than a dilute one would. These energies have no measured values to be checked against. Faces of nearly the same energy can have very different barriers, and the search can miss a lower one. Between HfO₂, Hf₀.₅Zr₀.₅O₂ and ZrO₂ on one electrode, beyond the usual shift between those films, 30% of the barriers differed by over 0.25 eV (14% of their mean), and the worst by 2.5 eV, which can reverse the change on switching. So such a difference may come from the face that was found, and not from the film or electrode."], "members": [{"member": "Ir(111)", "note": "There is one in 45 Å², and the emptied site is -1.0 Å above the bottom cation plane. Its cell has 45 Å², with an electrode strained by up to 2%.", "r²SCAN+rVV10": 2.99, "PBEsol": 2.73, "LDA": 3.11, "RPBE": 2.42}, {"member": "Pt(111)", "note": "There is one in 45 Å², and the emptied site is -1.1 Å above the bottom cation plane. Its cell has 45 Å², with an electrode strained by up to 3%. It has doubts on a distorted electrode.", "r²SCAN+rVV10": 2.54, "PBEsol": 2.34, "LDA": 2.71, "RPBE": 2.0}, {"member": "Rh(111)", "note": "There is one in 45 Å², and the emptied site is -1.0 Å above the bottom cation plane. Its cell has 45 Å², with an electrode strained by up to 3%.", "r²SCAN+rVV10": 3.2, "PBEsol": 2.84, "LDA": 3.19, "RPBE": 2.59}, {"member": "Ru(0001)", "note": "There is one in 45 Å², and the emptied site is -1.0 Å above the bottom cation plane. Its cell has 45 Å², with an electrode strained by up to 3%.", "r²SCAN+rVV10": 3.84, "PBEsol": 3.5, "LDA": 3.91, "RPBE": 3.14}], "agreement": {"margin": 0.05, "all methods": {"on_each_member's_sign": {"agree": 4, "disagree": 0}, "on_each_pair's_order": {"agree": 6, "disagree": 0}}, "PBEsol against r²SCAN+rVV10": {"on_each_member's_sign": {"agree": 4, "disagree": 0}, "on_each_pair's_order": {"agree": 6, "disagree": 0}, "mean_difference": -0.29, "mean_absolute_difference_as_percent_of_the_mean_size": 9.2, "mean_absolute_difference_in_changes_between_members_as_percent_of_their_mean_size": 13.6}, "LDA against r²SCAN+rVV10": {"on_each_member's_sign": {"agree": 4, "disagree": 0}, "on_each_pair's_order": {"agree": 6, "disagree": 0}, "mean_difference": 0.0875, "mean_absolute_difference_as_percent_of_the_mean_size": 2.9, "mean_absolute_difference_in_changes_between_members_as_percent_of_their_mean_size": 14.4}, "RPBE against r²SCAN+rVV10": {"on_each_member's_sign": {"agree": 4, "disagree": 0}, "on_each_pair's_order": {"agree": 6, "disagree": 0}, "mean_difference": -0.605, "mean_absolute_difference_as_percent_of_the_mean_size": 19.3, "mean_absolute_difference_in_changes_between_members_as_percent_of_their_mean_size": 12.7}}}]}